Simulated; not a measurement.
{"series": "On amorphous Al₂O₃ with 7.2 F per nm², one Al atom takes 1 of a neutral base", "what_changes": "the ligand", "about": "These values are gathered from the members' own records, and the series may have further members that aren't given here. A pair of members is compared in the methods that have both. The methods disagree on it if two put it in opposite orders, each by more than any stated margin, and it's otherwise too close to tell if one is within that margin. Signs are counted likewise. A percentage is null where the mean size is within the margin. Agreement between methods doesn't show that they're right.", "quantities": [{"quantity": "the energy to take up the last ligand, in eV", "methods_and_checks": ["A model of a step in thermal atomic layer etching. Materials and reagents are varied systematically, so this pair needn't be a known or workable etch. Each value is the energy of its equation's right side less the left, so a large positive one is a very unfavourable step. What isn't in square brackets is a gas. Each gas is the one written molecule, though some would condense or form dimers, as those of Al and Ga do strongly. Plane-wave PAW DFT, with no zero-point terms. Learned potentials proposed the structures, r²SCAN+rVV10 converged them, and any other method is a single point on those. RPBE has no dispersion term, so can put a state that dispersion binds, as it does a large adsorbed molecule, far too high. This sort of step hasn't been checked against measurements on surfaces. With two or more ligands on the atom, one search alone can miss a far lower form. "], "members": [{"member": "CO", "note": "[surface] + CO → [Al with 1 CO]. With 1 CO, 1 of the surface's own F has gone to a new site, and that state's energy includes this, on which the methods can differ much. By a learned potential, the surface with 1 CO on its Al atom is metastable by about 0.3 eV. The whole face can rebuild to a lower form. Its own record lists a doubt.", "r²SCAN+rVV10": -0.3, "HSE06-D3(BJ)": -0.21, "rev-vdW-DF2": -0.16, "RPBE": 0.4, "ωB97M-V": -0.29}, {"member": "NH₃", "note": "[surface] + NH₃ → [Al with 1 NH₃]. With 1 NH₃, 1 of the surface's own F has gone to a new site, and that state's energy includes this, on which the methods can differ much. The whole face can rebuild to a lower form. Its own record lists a doubt.", "r²SCAN+rVV10": -1.64, "HSE06-D3(BJ)": -1.61, "rev-vdW-DF2": -1.49, "RPBE": -1.04, "ωB97M-V": -1.62}, {"member": "PMe₃", "note": "[surface] + PMe₃ → [Al with 1 PMe₃]. With 1 PMe₃, 1 of the surface's own F has gone to a new site, and that state's energy includes this, on which the methods can differ much. PMe₃ is trimethylphosphine. The whole face can rebuild to a lower form. Its own record lists a doubt.", "r²SCAN+rVV10": -1.67, "HSE06-D3(BJ)": -1.79, "rev-vdW-DF2": -1.51, "RPBE": -0.76, "ωB97M-V": -1.59}, {"member": "TMEDA", "note": "[surface] + TMEDA → [Al with 1 TMEDA]. TMEDA is tetramethylethylenediamine. The whole face can rebuild to a lower form. Its own record lists a doubt.", "r²SCAN+rVV10": -2.18, "HSE06-D3(BJ)": -2.01, "rev-vdW-DF2": -1.94, "RPBE": -0.2, "ωB97M-V": -2.31}, {"member": "py", "note": "[surface] + pyridine → [Al with 1 py]. With 1 py, 1 of the surface's own F has gone to a new site, and that state's energy includes this, on which the methods can differ much. py is pyridine. The whole face can rebuild to a lower form. Its own record lists a doubt.", "r²SCAN+rVV10": -1.94, "HSE06-D3(BJ)": -1.95, "rev-vdW-DF2": -1.79, "RPBE": -0.96, "ωB97M-V": -1.95}], "agreement": {"margin": 0.03, "all methods but RPBE": {"on_each_member's_sign": {"agree": 5, "disagree": 0}, "on_each_pair's_order": {"agree": 9, "disagree": 0, "too_close_to_tell": 1}}, "all methods": {"on_each_member's_sign": {"agree": 4, "disagree": 1}, "on_each_pair's_order": {"agree": 5, "disagree": 5}}, "HSE06-D3(BJ) against r²SCAN+rVV10": {"on_each_member's_sign": {"agree": 5, "disagree": 0}, "on_each_pair's_order": {"agree": 9, "disagree": 0, "too_close_to_tell": 1}, "mean_difference": 0.032, "mean_absolute_difference_as_percent_of_the_mean_size": 5.4, "mean_absolute_difference_in_changes_between_members_as_percent_of_their_mean_size": 16.7}, "rev-vdW-DF2 against r²SCAN+rVV10": {"on_each_member's_sign": {"agree": 5, "disagree": 0}, "on_each_pair's_order": {"agree": 9, "disagree": 0, "too_close_to_tell": 1}, "mean_difference": 0.168, "mean_absolute_difference_as_percent_of_the_mean_size": 10.9, "mean_absolute_difference_in_changes_between_members_as_percent_of_their_mean_size": 5.2}, "ωB97M-V against r²SCAN+rVV10": {"on_each_member's_sign": {"agree": 5, "disagree": 0}, "on_each_pair's_order": {"agree": 9, "disagree": 0, "too_close_to_tell": 1}, "mean_difference": -0.006, "mean_absolute_difference_as_percent_of_the_mean_size": 3.2, "mean_absolute_difference_in_changes_between_members_as_percent_of_their_mean_size": 11.1}, "RPBE against r²SCAN+rVV10": {"on_each_member's_sign": {"agree": 4, "disagree": 1}, "on_each_pair's_order": {"agree": 5, "disagree": 4, "too_close_to_tell": 1}, "mean_difference": 1.03, "mean_absolute_difference_as_percent_of_the_mean_size": 66.9, "mean_absolute_difference_in_changes_between_members_as_percent_of_their_mean_size": 74.9}}}, {"quantity": "the energy for the atom to leave with its ligands, in eV", "methods_and_checks": ["A model of a step in thermal atomic layer etching. Materials and reagents are varied systematically, so this pair needn't be a known or workable etch. Each value is the energy of its equation's right side less the left, so a large positive one is a very unfavourable step. What isn't in square brackets is a gas. Each gas is the one written molecule, though some would condense or form dimers, as those of Al and Ga do strongly. Plane-wave PAW DFT, with no zero-point terms. Learned potentials proposed the structures, r²SCAN+rVV10 converged them, and any other method is a single point on those. RPBE has no dispersion term, so can put a state that dispersion binds, as it does a large adsorbed molecule, far too high. This sort of step hasn't been checked against measurements on surfaces. With two or more ligands on the atom, one search alone can miss a far lower form. "], "members": [{"member": "CO", "note": "[Al with 1 CO] → [vacancy] + AlF₃(CO). With 1 CO, 1 of the surface's own F has gone to a new site, and that state's energy includes this, on which the methods can differ much. By a learned potential, the surface with 1 CO on its Al atom is metastable by about 0.3 eV. The whole face can rebuild to a lower form. Its own record lists a doubt.", "r²SCAN+rVV10": 2.88, "HSE06-D3(BJ)": 2.74, "rev-vdW-DF2": 2.28, "RPBE": 0.85, "ωB97M-V": 2.83}, {"member": "NH₃", "note": "[Al with 1 NH₃] → [vacancy] + AlF₃(NH₃). With 1 NH₃, 1 of the surface's own F has gone to a new site, and that state's energy includes this, on which the methods can differ much. The whole face can rebuild to a lower form. Its own record lists a doubt.", "r²SCAN+rVV10": 3.09, "HSE06-D3(BJ)": 3.01, "rev-vdW-DF2": 2.55, "RPBE": 1.3, "ωB97M-V": 2.98}, {"member": "PMe₃", "note": "[Al with 1 PMe₃] → [vacancy] + AlF₃(PMe₃). With 1 PMe₃, 1 of the surface's own F has gone to a new site, and that state's energy includes this, on which the methods can differ much. The whole face can rebuild to a lower form. Its own record lists a doubt.", "r²SCAN+rVV10": 3.31, "HSE06-D3(BJ)": 3.34, "rev-vdW-DF2": 2.76, "RPBE": 1.2, "ωB97M-V": 3.22}, {"member": "TMEDA", "note": "[Al with 1 TMEDA] → [vacancy] + AlF₃(TMEDA). The whole face can rebuild to a lower form. Its own record lists a doubt.", "r²SCAN+rVV10": 3.2, "HSE06-D3(BJ)": 3.11, "rev-vdW-DF2": 2.71, "RPBE": 0.63, "ωB97M-V": 3.22}, {"member": "py", "note": "[Al with 1 py] → [vacancy] + AlF₃(py). With 1 py, 1 of the surface's own F has gone to a new site, and that state's energy includes this, on which the methods can differ much. The whole face can rebuild to a lower form. Its own record lists a doubt.", "r²SCAN+rVV10": 3.26, "HSE06-D3(BJ)": 3.22, "rev-vdW-DF2": 2.71, "RPBE": 1.18, "ωB97M-V": 3.18}], "agreement": {"margin": 0.03, "all methods but RPBE": {"on_each_member's_sign": {"agree": 5, "disagree": 0}, "on_each_pair's_order": {"agree": 8, "disagree": 1, "too_close_to_tell": 1}}, "all methods": {"on_each_member's_sign": {"agree": 5, "disagree": 0}, "on_each_pair's_order": {"agree": 3, "disagree": 5, "too_close_to_tell": 2}}, "HSE06-D3(BJ) against r²SCAN+rVV10": {"on_each_member's_sign": {"agree": 5, "disagree": 0}, "on_each_pair's_order": {"agree": 10, "disagree": 0}, "mean_difference": -0.064, "mean_absolute_difference_as_percent_of_the_mean_size": 2.4, "mean_absolute_difference_in_changes_between_members_as_percent_of_their_mean_size": 37.9}, "rev-vdW-DF2 against r²SCAN+rVV10": {"on_each_member's_sign": {"agree": 5, "disagree": 0}, "on_each_pair's_order": {"agree": 9, "disagree": 0, "too_close_to_tell": 1}, "mean_difference": -0.546, "mean_absolute_difference_as_percent_of_the_mean_size": 17.3, "mean_absolute_difference_in_changes_between_members_as_percent_of_their_mean_size": 22.3}, "ωB97M-V against r²SCAN+rVV10": {"on_each_member's_sign": {"agree": 5, "disagree": 0}, "on_each_pair's_order": {"agree": 8, "disagree": 1, "too_close_to_tell": 1}, "mean_difference": -0.062, "mean_absolute_difference_as_percent_of_the_mean_size": 2.2, "mean_absolute_difference_in_changes_between_members_as_percent_of_their_mean_size": 29.1}, "RPBE against r²SCAN+rVV10": {"on_each_member's_sign": {"agree": 5, "disagree": 0}, "on_each_pair's_order": {"agree": 5, "disagree": 4, "too_close_to_tell": 1}, "mean_difference": -2.12, "mean_absolute_difference_as_percent_of_the_mean_size": 67.2, "mean_absolute_difference_in_changes_between_members_as_percent_of_their_mean_size": 159.2}}}, {"quantity": "the energy of the whole removal from this site, in eV", "methods_and_checks": ["A model of a step in thermal atomic layer etching. Materials and reagents are varied systematically, so this pair needn't be a known or workable etch. Each value is the energy of its equation's right side less the left, so a large positive one is a very unfavourable step. What isn't in square brackets is a gas. Each gas is the one written molecule, though some would condense or form dimers, as those of Al and Ga do strongly. Plane-wave PAW DFT, with no zero-point terms. Learned potentials proposed the structures, r²SCAN+rVV10 converged them, and any other method is a single point on those. RPBE has no dispersion term, so can put a state that dispersion binds, as it does a large adsorbed molecule, far too high. This sort of step hasn't been checked against measurements on surfaces. With two or more ligands on the atom, one search alone can miss a far lower form. "], "members": [{"member": "CO", "note": "[surface] + CO → [vacancy] + AlF₃(CO). The whole face can rebuild to a lower form. Its own record lists a doubt.", "r²SCAN+rVV10": 2.58, "HSE06-D3(BJ)": 2.52, "rev-vdW-DF2": 2.12, "RPBE": 1.24, "ωB97M-V": 2.54}, {"member": "NH₃", "note": "[surface] + NH₃ → [vacancy] + AlF₃(NH₃). The whole face can rebuild to a lower form. Its own record lists a doubt.", "r²SCAN+rVV10": 1.45, "HSE06-D3(BJ)": 1.4, "rev-vdW-DF2": 1.06, "RPBE": 0.26, "ωB97M-V": 1.36}, {"member": "PMe₃", "note": "[surface] + PMe₃ → [vacancy] + AlF₃(PMe₃). The whole face can rebuild to a lower form. Its own record lists a doubt.", "r²SCAN+rVV10": 1.64, "HSE06-D3(BJ)": 1.54, "rev-vdW-DF2": 1.26, "RPBE": 0.44, "ωB97M-V": 1.63}, {"member": "TMEDA", "note": "[surface] + TMEDA → [vacancy] + AlF₃(TMEDA). The whole face can rebuild to a lower form. Its own record lists a doubt.", "r²SCAN+rVV10": 1.02, "HSE06-D3(BJ)": 1.1, "rev-vdW-DF2": 0.77, "RPBE": 0.43, "ωB97M-V": 0.92}, {"member": "py", "note": "[surface] + pyridine → [vacancy] + AlF₃(py). The whole face can rebuild to a lower form. Its own record lists a doubt.", "r²SCAN+rVV10": 1.32, "HSE06-D3(BJ)": 1.28, "rev-vdW-DF2": 0.92, "RPBE": 0.22, "ωB97M-V": 1.23}], "agreement": {"margin": 0.03, "all methods but RPBE": {"on_each_member's_sign": {"agree": 5, "disagree": 0}, "on_each_pair's_order": {"agree": 10, "disagree": 0}}, "all methods": {"on_each_member's_sign": {"agree": 5, "disagree": 0}, "on_each_pair's_order": {"agree": 7, "disagree": 2, "too_close_to_tell": 1}}, "HSE06-D3(BJ) against r²SCAN+rVV10": {"on_each_member's_sign": {"agree": 5, "disagree": 0}, "on_each_pair's_order": {"agree": 10, "disagree": 0}, "mean_difference": -0.034, "mean_absolute_difference_as_percent_of_the_mean_size": 4.1, "mean_absolute_difference_in_changes_between_members_as_percent_of_their_mean_size": 11.0}, "rev-vdW-DF2 against r²SCAN+rVV10": {"on_each_member's_sign": {"agree": 5, "disagree": 0}, "on_each_pair's_order": {"agree": 10, "disagree": 0}, "mean_difference": -0.376, "mean_absolute_difference_as_percent_of_the_mean_size": 23.5, "mean_absolute_difference_in_changes_between_members_as_percent_of_their_mean_size": 12.8}, "ωB97M-V against r²SCAN+rVV10": {"on_each_member's_sign": {"agree": 5, "disagree": 0}, "on_each_pair's_order": {"agree": 10, "disagree": 0}, "mean_difference": -0.066, "mean_absolute_difference_as_percent_of_the_mean_size": 4.1, "mean_absolute_difference_in_changes_between_members_as_percent_of_their_mean_size": 6.7}, "RPBE against r²SCAN+rVV10": {"on_each_member's_sign": {"agree": 5, "disagree": 0}, "on_each_pair's_order": {"agree": 7, "disagree": 2, "too_close_to_tell": 1}, "mean_difference": -1.08, "mean_absolute_difference_as_percent_of_the_mean_size": 67.7, "mean_absolute_difference_in_changes_between_members_as_percent_of_their_mean_size": 46.5}}}]}